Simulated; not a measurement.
{"property": "nucleation of a metal on a surface: a small cluster, flat against heaped", "metal": "Bi", "atoms": 6, "substrate": "graphene", "series": ["Bi clusters on graphene, by the number of atoms", "Clusters of 6 atoms on graphene, by the metal", "Clusters of 6 Bi atoms, by the substrate"], "slab": "It's one free-standing layer. Its cell has 50 atoms.", "method": "Plane-wave PAW DFT, with a dipole correction, a 4×4 k-mesh and 0.05 eV of Gaussian smearing, from which the energies are extrapolated to none. r²SCAN+rVV10 (cutoff 450 eV) chose the structures. PBEsol (420 eV) and rev-vdW-DF2 (420 eV) relaxed those again wherever they give a value, with no wider search. Each of these has its own lattice constant. In the DFT code each final energy had a search for lower electronic states with collinear spins, which doesn't try every magnetic order. There is no spin–orbit, zero-point or thermal term, and no vibrations were calculated. The free atom is in each method's lowest state, which needn't be the real atom's.", "search": "The learned potentials PET-MAD-S v1.6.0 and PET-OMat-S v1.0.0 (with D3) and a third one relaxed 506 random, grown and altered starts, and any that split or came within 4.3 Å of its periodic image was dropped. r²SCAN+rVV10 at 450 eV on a 2×2 k-mesh shifted off Γ began to relax 17 of their low structures, and went on with 5, of which 3 had the full settings. A potential also chose some of the relaxations' steps, but every structure here ends on DFT's own forces (at most 0.06 eV/Å, or 0.08 in the other relaxed methods).", "definitions": "A cluster is heaped if an atom sits on top of others, or stands over 1.2 Å above one and clearly further from the slab, so an upright one counts. Any other is called flat, and can be tilted, puckered or even three-dimensional. Either may be a saddle. One under which a bond of the slab has parted counts apart, as reacted. Reactions, alloying and defects weren't searched for. But for their difference, the energies are of the lower of flat and heaped, and a positive binding is a gain.", "known_errors": "This method missed our own marks against measurements. In r²SCAN+rVV10, dimers' binding on metals had a median error of 47% (0.09 eV; always guessing the measured median gives 34%), too strong in 6 of 14, with the right sign in 10 of 11 changes over 0.1 eV. Lone atoms' binding, nearly all on metals, had a median error of 26% (0.53 eV; always guessing the measured median gives 15%), too strong in 21 of 26, with the right sign in 48 of 62 changes over 0.1 eV. Whether the flat cluster of six is the lower gave the observed wetting in 50 of 59 pairs, and wrongly said 'wets' in 9 and 'does not wet' in 0, while guessing that metals alone are wetted gets 50. No nitride, silica or passivated face was among these. A search of twice the effort from another seed, on 25 random pairs of this sort, ended over 0.1 eV lower for 8 of 129 structures and as much higher for 1 (by at most 1.2 eV, or 11% of that one's binding against free atoms). It found 6 forms that the first hadn't, and missed 3. With a denser mesh (and a metal one layer thicker) or a wider sheet, the binding per atom of 12 clusters of four against free atoms moved by at most 0.09 eV (2%). Heaped less flat moved by at most 0.11 eV (10% of its mean size), but for one case whose new search missed the lowest heap, by 2.0 eV.", "doubts": ["Some of these results are doubtful; see the notes after them."], "energies_eV": {"binding per atom, against lone adatoms": {"r²SCAN+rVV10": 1.87, "PBEsol": 2.35, "rev-vdW-DF2": 2.14}, "binding of the last atom, against a lone adatom": {"r²SCAN+rVV10": 2.34, "PBEsol": 2.93, "rev-vdW-DF2": 2.66}, "binding per atom, against free atoms": {"r²SCAN+rVV10": 2.05, "PBEsol": 2.39, "rev-vdW-DF2": 2.32}, "binding against two clusters, of 4 and 2 atoms": {"r²SCAN+rVV10": 1.35, "PBEsol": 1.48, "rev-vdW-DF2": 1.2}, "binding against two clusters, of 3 and 3 atoms": {"r²SCAN+rVV10": 2.51, "PBEsol": 3.02, "rev-vdW-DF2": 2.56}}, "agreement_on_the_sign": {"binding per atom, against lone adatoms": "all 3 methods agree"}, "forms_not_found": {"flat": "Of the flat structures that r²SCAN+rVV10 followed, 4 became heaped and 1 came too near its periodic image."}, "structures_in_r²SCAN+rVV10": {"surface_cell_ang": [[12.27, 0.0], [6.14, 10.63]], "heaped": {"shape": "three-dimensional", "raised_atoms": 2, "distances_between_neighbours_ang": [3.01, 3.01, 3.01, 3.01, 3.01, 3.01, 3.05, 3.06, 3.06], "each_atom's_nearest_in_the_slab_ang": ["C 3.69", "C 3.69", "C 6.39", "C 6.39", "C 3.69", "C 3.69"], "heights_over_the_clean_slab's_highest_atom_but_H_ang": [3.64, 3.64, 6.25, 6.25, 3.64, 3.64], "largest_move_of_a_slab_atom_but_H_ang": 0.04, "bader_charge_e": 0.07, "atoms'_Hirshfeld_moments_muB": [0.0, 0.0, 0.0, 0.0, 0.0, 0.0], "moment_of_the_cell_muB": 0.0, "work_function_eV": 4.41, "binding_within_the_cluster_lifted_off_and_frozen_eV": 11.57, "binding_of_that_frozen_cluster_to_the_slab_eV": 0.75, "distance_to_its_periodic_image_ang": 8.2, "atoms_from_its_middle_ang": ["Bi 1.52 -1.51 -0.87", "Bi 1.54 1.50 -0.87", "Bi 1.52 -0.01 1.74", "Bi -1.53 0.01 1.74", "Bi -1.52 1.51 -0.87", "Bi -1.54 -1.49 -0.87"], "nearest_slab_atoms_ang": ["C 1.24 -1.40 -4.55", "C -1.22 1.43 -4.54", "C -1.22 -1.40 -4.55", "C 1.24 1.43 -4.54", "C -2.45 -0.69 -4.54", "C 2.46 0.72 -4.54", "C -2.45 0.72 -4.54", "C 2.46 -0.69 -4.54", "C 1.24 -2.82 -4.52", "C -1.22 -2.82 -4.52", "C -1.22 2.85 -4.52", "C 1.24 2.85 -4.52", "C 0.01 0.72 -4.55", "C 0.01 -0.69 -4.55"]}}, "lone_adatom": {"binding_against_the_free_atom_eV": {"r²SCAN+rVV10": 0.18, "PBEsol": 0.04, "rev-vdW-DF2": 0.19}, "in_r²SCAN+rVV10": {"each_atom's_nearest_in_the_slab_ang": ["C 3.87"], "heights_over_the_clean_slab's_highest_atom_but_H_ang": [3.64], "largest_move_of_a_slab_atom_but_H_ang": 0.02, "bader_charge_e": 0.03, "atoms'_Hirshfeld_moments_muB": [2.9], "moment_of_the_cell_muB": 3.0, "work_function_eV": 4.34}}, "free_atom's_unpaired_electrons": {"r²SCAN+rVV10": 3.0, "PBEsol": 3.0, "rev-vdW-DF2": 3.0}, "clean_slab_in_r²SCAN+rVV10": {"work_function_eV": 4.27}, "other_runs": "Those of the lone adatom, the clean slab and the other references are in this pair's record of two atoms, and each smaller cluster's in its own.", "notes_on_the_results": {"doubts": ["The program questioned the state or energy of the flat cluster of 5 in r²SCAN+rVV10 (unconfirmed_state)."]}, "run_times": ["relaxations with a learned potential, and not DFT, 5 runs (56 atoms): 1 to 29 s each on one shared H100.", "search for a cluster's structures on the learned potential PET-MAD-S v1.6.0 (56 atoms): 492 s on 8 vCPUs (AMD EPYC).", "search for a cluster's structures on the learned potential PET-OMat-S v1.0.0 (56 atoms): 340 s on 8 vCPUs (AMD EPYC).", "r²SCAN+rVV10 points of a first look at a cluster, in the DFT code, 9 runs (56 atoms): 63 to 215 s each on 8 vCPUs (AMD EPYC, AMD EPYC 9755, Intel Xeon).", "r²SCAN+rVV10 points of a first look at a cluster (first steps chosen on PET-MAD-S v1.6.0, corrected to them), in the DFT code, 6 runs (56 atoms): 74 to 213 s each on 8 vCPUs (AMD EPYC, AMD EPYC 9755, Intel Xeon).", "r²SCAN+rVV10 points of a first look at a cluster (first steps chosen on PET-OMat-S v1.0.0, corrected to them), in the DFT code, 2 runs (56 atoms): 71 to 160 s each on 8 vCPUs (AMD EPYC, AMD EPYC 9755).", "r²SCAN+rVV10 points that relax a cluster (first steps chosen on PET-MAD-S v1.6.0, corrected to them), in the DFT code (56 atoms): 92 s on 8 vCPUs (AMD EPYC 9755).", "r²SCAN+rVV10 points that relax a cluster (first steps chosen on PET-OMat-S v1.0.0, corrected to them), in the DFT code (56 atoms): 66 s on 8 vCPUs (AMD EPYC 9755).", "r²SCAN+rVV10 points that relax a cluster, in the DFT code, 3 runs (56 atoms): 27 to 28 s each on 8 vCPUs (AMD EPYC 9755, Intel Xeon).", "r²SCAN+rVV10 points that relax a cluster, with the search for lower states (first steps chosen on PET-MAD-S v1.6.0, corrected to them), in the DFT code (56 atoms): 3,006 s on 16 vCPUs (Intel Xeon).", "r²SCAN+rVV10 points that relax a cluster, with the search for lower states, in the DFT code, 2 runs (56 atoms): 203 to 394 s each on 16 vCPUs (Intel Xeon).", "r²SCAN+rVV10 points that relax a cluster, with the search for lower states (first steps chosen on PET-OMat-S v1.0.0, corrected to them), in the DFT code (56 atoms): 218 s on 16 vCPUs (Intel Xeon).", "PBEsol points that relax a cluster, with the search for lower states, in the DFT code (56 atoms): 109 s on 16 vCPUs (Intel Xeon).", "rev-vdW-DF2 points that relax a cluster, with the search for lower states, in the DFT code (56 atoms): 134 s on 16 vCPUs (AMD EPYC 9755).", "r²SCAN+rVV10 single points of a cluster lifted off its slab, with the search for lower states, in the DFT code (6 atoms): 109 s on 8 vCPUs (AMD EPYC 9755)."]}